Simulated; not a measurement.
{"formula": "Fr2RbNbTe4", "space_group": "I-42m", "property": "orbital make-up of the electronic states", "method": {"name": "r²SCAN+rVV10, with Löwdin's projections of the states", "program": "our DFT code", "known_error": "In our tests on 61 crystals, our DFT code and VASP agreed within 0.05 eV on a centre and 1 point on a share nine times in ten, but another choice of orbitals often changes a share by 10 to 60% of itself, and typically moves a centre by 0.1 eV, or by 0.3 for an early metal's d and 0.7 for a metal's p."}, "notes": ["Our DFT code projects the states on free atoms' orbitals, made orthogonal by Löwdin's method, and our own script averages over energy, so counts and shares are approximate.", "A shell's centre is the mean energy of the middle 80% of its filled states, over all its element's atoms, and its marks are the means around their 10% and 90% points. Its count includes its share of the bonds, so a formally empty shell has one too.", "Energies are from the valence-band top, and states are counted down to −17 eV. A shell may have gaps between its marks, so its centre is a mean and needn't be a level. Weight in a distant band can pull a mark far out, and the centre too.", "The shares of the highest filled and the lowest empty state are means over any states that are degenerate with them. Those within 0.3 eV can differ, since a flatter band nearby can outweigh that state.", "The rest of the states lies in shells that aren't named, such as most elements' outer s, or in no orbital, as between the atoms. Most metals' empty p shells aren't projected on, so their neighbours' counts and shares take in part of that weight.", "These states are calculated without spin–orbit coupling, which would split Rb 4p and Te 5p.", "The remaining notes are on the crystal's structure and ground state.", "Nearly all the compounds of Fr from which the hull is built are copies of like elements' compounds, so a missing competing phase is likelier than usual.", "The gap in r²SCAN+rVV10 is typically 20 to 30% too narrow, by our tests.", "With spin–orbit coupling a gap in r²SCAN+rVV10 is usually too narrow, so it needn't be nearer the real one than the gap without."], "values": {"filled_shells": {"Rb 4p": {"electrons_per_atom": 6.0, "centre_eV": -10.97, "lower_mark_eV": -11.0, "upper_mark_eV": -10.6}, "Nb 4d": {"electrons_per_atom": 4.0, "centre_eV": -1.66, "lower_mark_eV": null, "upper_mark_eV": -1.2}, "Te 5s": {"electrons_per_atom": 1.8, "centre_eV": -9.74, "lower_mark_eV": -10.2, "upper_mark_eV": -8.8}, "Te 5p": {"electrons_per_atom": 4.7, "centre_eV": -1.14, "lower_mark_eV": -2.1, "upper_mark_eV": -0.3}}, "shares_within_0.3_eV_of_the_valence_band_top_percent": {"Te 5p": 95, "Nb 4d": 1, "the rest": 4}, "shares_within_0.3_eV_of_the_conduction_band_bottom_percent": {"Nb 4d": 62, "Te 5p": 18, "Te 5s": 1, "the rest": 19}, "shares_of_the_highest_filled_state_percent": {"Te 5p": 98, "the rest": 2}, "shares_of_the_lowest_empty_state_percent": {"Nb 4d": 66, "Te 5p": 10, "the rest": 24}}, "structure": {"cell": {"a": 9.26, "c": 8.705}, "sites": [["Fr", "4c", 0, 0.5, 0], ["Rb", "2a", 0, 0, 0], ["Nb", "2b", 0, 0, 0.5], ["Te", "8i", 0.1638, 0.1638, 0.3253]], "relaxed_in": "r²SCAN+rVV10", "starting_structure": "a guess, made by putting other elements into another crystal's structure, with its cell estimated from like compounds, by learned potentials and a fit to DFT's volumes"}, "ground_state": {"method": "r²SCAN+rVV10", "program": "our DFT code", "energy_above_hull_meV_per_atom": 13, "magnetic_order": "none"}, "notes_on_the_results": {"notes": ["Part of Nb 4d lies far down, among the s bands, which pull its lower mark down to −4.8 eV, so that isn't given as a value.", "The highest energy at which Rb 4p holds most of the states is −10.90 eV, and the next band begins 0.70 eV above that."]}, "run_times": {"this_property": ["Our DFT code, r²SCAN+rVV10 single point with density of states (8 atoms, 4×4×4 k-mesh, 9×9×9 k-mesh for the density of states): 33 s on 16 vCPUs (Intel Xeon)."]}}